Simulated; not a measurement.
{"formula": "Ti3V2Ga3", "space_group": "P6_3/mcm", "property": "altermagnetism and spin splitting", "method": {"name": "r²SCAN", "program": "dft", "known_error": "Its classing of a given order agreed with a second analysis for all 137 antiferromagnets in our tests, so it is as sure as the calculated order and structure."}, "notes": ["The remaining notes are on the crystal's structure and ground state.", "r²SCAN can give a metal moments that are too large, or that the real one lacks, and can choose the wrong order."], "caution": "The crystal's structure or ground state is in some doubt; see the notes after the results.", "values": {"is_altermagnet": false, "largest_spin_moment_within_a_sphere_μB": 1.29, "best_other_order_less_best_altermagnet_meV_per_magnetic_atom": -28}, "structure": {"cell": {"a": 7.498, "c": 5.086}, "sites": [["Ti", "6g", 0.2409, 0, 0.25], ["V", "4d", "1/3", "2/3", 0], ["Ga", "6g", 0.6017, 0, 0.25]], "relaxed_in": "r²SCAN", "starting_structure": "a guess, made by putting other elements into another crystal's structure, and relaxing or resizing it with learned potentials"}, "ground_state": {"method": "r²SCAN", "program": "dft", "energy_above_hull_meV_per_atom": 0, "magnetic_order": "antiferromagnetic"}, "notes_on_the_results": {"notes": ["In the calculated order, spins are opposed in all of the V–V pairs at 2.54 Å. The real crystal's pattern can be another.", "It isn't an altermagnet, since a translation takes one spin's atoms to the other's, which makes the two spins' bands the same at every k-point. Of the orders that were searched, the best altermagnet lies 28 meV per V higher. That compares the best order of each sort on the structure and k-points of the search's rougher runs, and so leaves out what each gains by relaxing.", "The remaining notes are on the crystal's structure and ground state.", "In its magnetic order, a distortion shifts atoms by up to 0.02 Å, which is averaged out in the structure that is given."]}}